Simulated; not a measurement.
{"formula": "Fr3NbF7", "space_group": "Cm", "property": "Bader charges", "method": {"name": "r²SCAN, with Bader's analysis of the density", "program": "our DFT code", "known_error": "In our tests on over 100 crystals, our DFT code's and VASP's mean charges of an element differed by 0.01 e in the median, and by about 0.3 e at most, in perchlorates, where our DFT code's match a calculation with all the electrons."}, "notes": ["A Bader charge is not an oxidation state: in a salt it's usually smaller, and in an alloy it also counts how the atoms share the space.", "Our own script averages the atoms' charges, and gives any maximum of the density on a bond between two like atoms of a non-metal or metalloid to those atoms.", "The values leave out spin–orbit coupling.", "The remaining notes are on the crystal's structure and ground state.", "Nearly all the compounds of Fr from which the hull is built are copies of like elements' compounds, so a missing competing phase is likelier than usual.", "r²SCAN can choose the wrong magnetic order, or give one to a crystal that really has none."], "caution": "The crystal's structure or ground state is in some doubt; see the notes after the results.", "values": {"mean_charges_e": {"Fr": 0.94, "Nb": 2.71, "F": -0.79}, "mean_basin_volumes_Å3": {"Fr": 41.6, "Nb": 10.6, "F": 16.1}}, "structure": {"cell": {"a": 9.289, "b": 9.114, "c": 7.385, "beta": 123.77}, "sites": [["Fr", "2a", 0, 0, 0], ["Fr", "4b", 0.0036, 0.2606, 0.4933], ["Nb", "2a", 0.4591, 0, 0.9602], ["F", "2a", 0.1897, 0, 0.7621], ["F", "2a", 0.372, 0, 0.16], ["F", "2a", 0.6131, 0, 0.8432], ["F", "4b", 0.1317, 0.3522, 0.1811], ["F", "4b", 0.3884, 0.1978, 0.7967]], "relaxed_in": "r²SCAN", "starting_structure": "a guess, made by putting other elements into another crystal's structure, with its cell estimated from like compounds, by learned potentials and a fit to DFT's volumes"}, "ground_state": {"method": "r²SCAN", "program": "our DFT code", "energy_above_hull_meV_per_atom": 30, "magnetic_order": "ferromagnetic", "kind_of_order_is_decided_in_this_method": false}, "notes_on_the_results": {"notes": ["The basins leave out 4% of the cell, where the density is under 0.001 electrons per bohr³.", "The remaining notes are on the crystal's structure and ground state.", "The magnetic order is undecided, since the lowest states are too close to rank with confidence.", "Without a U, the gap in r²SCAN of a compound with moments on an open d shell can be several times too narrow."]}, "run_times": {"this_property": ["Our DFT code, r²SCAN single point with Bader charges (11 atoms, 150 k-points, spin-polarised): 44 s on 16 vCPUs (Intel Xeon)."]}}